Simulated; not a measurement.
{"formula": "MgCuIn", "space_group": "P-62m", "property": "orbital make-up of the electronic states", "method": {"name": "r²SCAN, with Löwdin's projections of the states", "program": "our DFT code", "known_error": "In our tests on 61 crystals, our DFT code and VASP agreed within 0.05 eV on a centre and 1 point on a share nine times in ten, but another choice of orbitals often changes a share by 10 to 60% of itself, and typically moves a centre by 0.1 eV, or by 0.3 for an early metal's d and 0.7 for a metal's p."}, "notes": ["Our DFT code projects the states on free atoms' orbitals, made orthogonal by Löwdin's method, and our own script averages over energy, so counts and shares are approximate.", "A shell's centre is the mean energy of the middle 80% of its filled states, over all its element's atoms, and its marks are the means around their 10% and 90% points. Its count includes its share of the bonds, so a formally empty shell has one too.", "Energies are from the Fermi level, and states are counted down to −12 eV, or −17 for In 5s and In 5p. A shell may have gaps between its marks, so its centre is a mean and needn't be a level. Weight in a distant band can pull a mark far out, and the centre too.", "Densities of states are of both spins, and are converged to about 5%, except beside narrow peaks and in dips. Those at the Fermi level are averaged over about 0.1 eV, so beside a steep edge they take in its tail.", "The rest of the states lies in shells that aren't named, such as most elements' outer s, or in no orbital, as between the atoms. Most metals' empty p shells aren't projected on, so their neighbours' counts and shares take in part of that weight.", "These states are calculated without spin–orbit coupling, which would split In 5p."], "structure": {"cell": {"a": 7.562, "c": 3.288}, "sites": [["Mg", "3f", 0.3816, 0, 0], ["Cu", "1a", 0, 0, 0], ["Cu", "2d", "1/3", "2/3", 0.5], ["In", "3g", 0.7146, 0, 0.5]], "relaxed_in": "r²SCAN", "starting_structure": "a guess, made by putting other elements into a known structure and scaling its cell"}, "values": {"filled_shells": {"Cu 3d": {"electrons_per_atom": 9.8, "centre_eV": -3.3, "lower_mark_eV": -3.9, "upper_mark_eV": -2.7}, "In 5s": {"electrons_per_atom": 1.4, "centre_eV": -5.8, "lower_mark_eV": -8.6, "upper_mark_eV": -1.4}, "In 5p": {"electrons_per_atom": 3.0, "centre_eV": -3.17, "lower_mark_eV": -6.7, "upper_mark_eV": -0.6}}, "states_at_the_fermi_level_per_eV_per_atom": 0.28, "mean_states_per_eV_per_atom_in_ranges_from_the_fermi_level": {"−1.5 to 0 eV": 0.32, "−0.3 to 0 eV": 0.28, "0 to 0.3 eV": 0.28, "0 to 1.5 eV": 0.27}, "shares_at_the_fermi_level_percent": {"In 5p": 51, "In 5s": 9, "Cu 3d": 7, "the rest": 34}, "states_at_the_fermi_level_per_eV_per_atom_of_its_element": {"Cu 3d": 0.058, "In 5s": 0.075, "In 5p": 0.43}}, "ground_state": {"method": "r²SCAN", "program": "our DFT code", "energy_above_hull_meV_per_atom": 30, "magnetic_order": "none"}, "notes_on_the_results": {"notes": ["Within 1.5 eV of the Fermi level the density of states, per eV and atom and averaged over about 0.1 eV, is highest (0.38) at −0.50 eV. Within 1.5 eV of the Fermi level it is lowest (0.25) at −0.20 eV."]}, "run_times": {"this_property": ["Our DFT code, r²SCAN single point with density of states (9 atoms, 396 k-points, 2,000-point k-mesh for the density of states): 29 s on 16 vCPUs (AMD EPYC)."]}}